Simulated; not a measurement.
{"title": "Si dissolved in Ta₂AlC", "series": ["Guests in Ta₂AlC, between the sites", "Guests in Ta₂AlC, on the Al site", "Guests in Ta₂AlC, on the C site", "Guests in Ta₂AlC, on the Ta site", "Si in conducting carbides, between the sites", "Si in conducting carbides, on a metal's site", "Si in conducting carbides, on a non-metal's site"], "method": "Plane-wave PAW DFT in our DFT code, in a neutral periodic cell of the ideal crystal, of fixed size, at 0 K, with no zero-point energy or spin–orbit coupling. The learned potential PET-OMat-S 1.0 proposed starting structures, and gives none of the values. r²SCAN relaxed them with quicker settings: a 2×2×2 k-mesh, a smearing of 0.2 eV, coarser grids, larger cores for a host's late metals, and plane waves that fade out around 390 eV. r²SCAN's energies are single points at those structures, on a 6×6×5 mesh (interpolated from a coarser one) with that cutoff at 390 eV and a search for lower electronic and magnetic states, and are extrapolated from a smearing of 0.1 eV to none. PBEsol, RPBE and optB86b-vdW gave single points on the coarse mesh, with spin only where r²SCAN has moments and with those structures stretched to each one's own lattice, and take r²SCAN's correction for the mesh. Tantalum has 13 valence electrons.", "definitions": "A solution energy is that of putting one guest atom in the crystal, and is positive where that costs energy. The guest comes from diamond-cubic Si. A removed host atom joins its own pure element (body-centred cubic Ta; face-centred cubic Al; diamond), so energies for different sites aren't for one equilibrium. A relaxation volume is by how much the defect would swell the crystal at a fixed shape (which the bulk modulus also assumes), from the cell's pressure. The strain energy is roughly what that swelling would take off the solution energy, and hasn't been taken off.", "known_errors": "These solution energies haven't been checked against measurements. In tests, a final mesh 1.6 times as dense moved 9 solution energies by 0.03 eV on average (0.9% of their size, and 0.06 eV at most). Cells of twice the size moved 15 solution energies by 0.05 eV on average (1.4% of their size, and 0.19 eV at most). VASP in our DFT code's place moved 9 solution energies by 0.01 eV on average (0.3% of their size, and 0.03 eV at most).", "host": {"name": "Ta₂AlC", "structure": "layered MAX phase", "space_group": "P6_3/mmc (194)", "r²SCAN lattice constants, Å": [3.076, 3.076, 13.93], "r²SCAN bulk modulus, GPa": 205, "supercell": "128 sites, at least 12.3 Å from their images", "formation energy, eV per atom": {"r²SCAN": -0.62, "PBEsol": -0.58, "RPBE": -0.56, "optB86b-vdW": -0.57}}, "sites": {"on the Ta site": {"solution energy, eV": {"against pure Ta": {"r²SCAN": 3.86, "PBEsol": 3.47, "RPBE": 3.62, "optB86b-vdW": 3.63}}, "agreement": "r²SCAN, PBEsol, RPBE and optB86b-vdW put it from 3.47 to 3.86 eV, a spread of 10% of r²SCAN's value.", "in r²SCAN": {"guest's nearest atoms' distances, Å": {"C": [2.0, 2.02, 2.02]}, "guest's moment, μB": 0.0, "relaxation volume, Å³": -4.0, "those distances in the perfect crystal, Å": {"C": [2.18, 2.18, 2.18]}, "guest's distance from the site, Å": 0.21, "largest move of a host atom, Å": 0.07, "strain energy of the fixed cell, eV": 0.01, "atoms around the guest (x y z from it, Å)": "C 0.00 -1.71 -1.04; C 1.49 0.87 -1.04; C -1.49 0.87 -1.04; Ta 1.54 -0.88 -2.33; Ta -1.54 -0.88 -2.33; Ta 0.00 1.80 -2.34; Al 1.47 -0.85 2.43; Al -1.47 -0.85 2.43; Al 0.00 1.72 2.44; Ta 1.52 2.63 0.21; Ta -1.52 2.63 0.21; Ta 3.04 0.00 0.20; Ta -3.04 0.00 0.20; Ta -1.52 -2.64 0.21; Ta 1.52 -2.64 0.21"}}, "on the Al site": {"solution energy, eV": {"against pure Al": {"r²SCAN": 0.36, "PBEsol": 0.04, "RPBE": 0.27, "optB86b-vdW": 0.18}}, "agreement": "r²SCAN, PBEsol, RPBE and optB86b-vdW put it from 0.04 to 0.36 eV, a spread of 89% of r²SCAN's value.", "in r²SCAN": {"guest's nearest atoms' distances, Å": {"Ta": [2.8, 2.8, 2.8, 2.8, 2.81, 2.81], "Al": [3.12, 3.12, 3.13, 3.13, 3.13, 3.13]}, "guest's Bader charge, e": -1.2, "guest's Bader volume, Å³": 21.3, "guest's moment, μB": 0.0, "relaxation volume, Å³": -3.1, "those distances in the perfect crystal, Å": {"Ta": [2.85, 2.85, 2.85, 2.85, 2.85, 2.85], "Al": [3.08, 3.08, 3.08, 3.08, 3.08, 3.08]}, "guest's distance from the site, Å": 0.0, "largest move of a host atom, Å": 0.06, "strain energy of the fixed cell, eV": 0.0, "atoms around the guest (x y z from it, Å)": "Ta 1.53 0.87 2.18; Ta -1.53 0.87 -2.18; Ta -1.53 0.87 2.18; Ta 1.53 0.87 -2.18; Ta 0.00 -1.77 -2.18; Ta 0.00 -1.78 2.18; Al 1.59 -2.69 0.00; Al -1.59 -2.69 0.00; Al -3.13 -0.03 0.00; Al -1.54 2.72 0.00; Al 1.54 2.72 0.00; Al 3.13 -0.03 0.00"}}, "on the C site": {"solution energy, eV": {"against pure C": {"r²SCAN": 4.16, "PBEsol": 3.92, "RPBE": 3.88, "optB86b-vdW": 3.96}}, "agreement": "r²SCAN, PBEsol, RPBE and optB86b-vdW put it from 3.88 to 4.16 eV, a spread of 7% of r²SCAN's value.", "in r²SCAN": {"guest's nearest atoms' distances, Å": {"Ta": [2.34, 2.34, 2.34, 2.34, 2.34, 2.34]}, "guest's moment, μB": 0.0, "relaxation volume, Å³": 13.6, "those distances in the perfect crystal, Å": {"Ta": [2.18, 2.18, 2.18, 2.18, 2.18, 2.18]}, "guest's distance from the site, Å": 0.0, "largest move of a host atom, Å": 0.17, "strain energy of the fixed cell, eV": 0.07, "atoms around the guest (x y z from it, Å)": "Ta 0.00 -1.91 -1.34; Ta 0.00 1.91 1.34; Ta -1.66 0.97 -1.34; Ta -1.66 -0.97 1.34; Ta 1.66 0.97 -1.34; Ta 1.66 -0.97 1.34; C -3.10 0.00 0.00; C 3.10 0.00 0.00; C -1.55 -2.69 0.00; C -1.55 2.69 0.00; C 1.55 -2.69 0.00; C 1.55 2.69 0.00"}}, "added, as an interstitial": {"solution energy, eV": {"r²SCAN": 2.02, "PBEsol": 1.68, "RPBE": 1.9, "optB86b-vdW": 1.79}, "agreement": "r²SCAN, PBEsol, RPBE and optB86b-vdW put it from 1.68 to 2.02 eV, a spread of 17% of r²SCAN's value.", "in r²SCAN": {"form": "The guest lies off the sites, 1.77 Å from the nearest.", "guest's nearest atoms' distances, Å": {"Al": [2.33, 2.33, 2.33], "Ta": [2.76, 2.76, 2.77, 2.77, 2.77, 2.77]}, "guest's moment, μB": 0.0, "relaxation volume, Å³": 9.4, "atoms around the guest (x y z from it, Å)": "Al 0.01 -2.33 0.00; Al -2.01 1.19 0.00; Al 2.00 1.20 0.00; Ta 0.00 1.77 -2.12; Ta 0.00 1.77 2.12; Ta -1.53 -0.88 -2.13; Ta -1.53 -0.88 2.13; Ta 1.53 -0.88 -2.13; Ta 1.53 -0.88 2.13; C 0.00 0.01 -3.43; C 0.00 0.01 3.43", "strain energy of the fixed cell, eV": 0.03}}}, "run_times": ["r²SCAN relaxation of the perfect supercell, in our DFT code (128 atoms): 80 s on 16 vCPUs (AMD EPYC).", "r²SCAN single points at the full cutoff, on the fine mesh with a search for lower electronic states, and on the coarse mesh, in our DFT code, 7 runs (128 to 129 atoms): 285 to 632 s each on 32 vCPUs (AMD EPYC, Intel Xeon).", "single points in PBEsol, RPBE, optB86b-vdW, in our DFT code, 5 runs (128 to 129 atoms): 119 to 502 s each on 8 vCPUs (AMD EPYC, Intel Xeon).", "relaxations of a reference crystal or molecule in each functional, in our DFT code, 10 runs (1 to 8 atoms): 4 to 43 s each on 8 vCPUs (AMD EPYC, Intel Xeon).", "a search for single sites' forms with the learned potential PET-OMat-S 1.0, which only proposes structures, 3 runs (128 atoms): 90 to 145 s each on 4 vCPUs (Intel Xeon).", "r²SCAN relaxations of one site, in our DFT code, 3 runs (128 atoms): 94 to 160 s each on 8 vCPUs (AMD EPYC, Intel Xeon).", "a search for forms and paths with the learned potential PET-OMat-S 1.0, which only proposes structures (129 atoms): 1,286 s on 8 vCPUs (AMD EPYC).", "a stretch of the search for the lowest path, which is many r²SCAN relaxations and elastic bands, in our DFT code, 3 runs (129 atoms): 2,435 to 2,854 s each on 16 vCPUs (AMD EPYC, Intel Xeon).", "single points in HSE06, in our DFT code (129 atoms): 48 s on one H100."]}